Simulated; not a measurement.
{"series": "Reactions of Si(OCH3)3(CH2CH2CH3), by its Si–OCH3, at models of a dielectric's sites", "what_changes": "the site", "about": "These values are gathered from the members' own records, and the series may have further members that aren't given here. A pair of members is compared in the methods that have both. The methods disagree on it if two put it in opposite orders, each by more than any stated margin, and it's otherwise too close to tell if one is within that margin. Signs are counted likewise. A percentage is null where the mean size is within the margin. Agreement between methods doesn't show that they're right.", "quantities": [{"quantity": "the reaction's enthalpy at 298 K, in kJ/mol", "methods_and_checks": ["Single points in def2-TZVPD in PySCF, on ωB97X-D3(BJ) structures (or in a few cases ωB97X-V's) that the learned potential OrbMol-v2 proposed, with harmonic thermal terms. Each is one reaction of free molecules in the gas, which was listed by rule, and the pair may react faster in another way. Against measurements on small molecules, ωB97M-V missed three of our five marks. Its reaction enthalpies are off by 7 kJ/mol on average (8%) in 27 cases with no transition metal, which passed, and by 20 (24%) in 14 with one, which missed. Its 16 rates of abstraction are off threefold on average, which passed. Its 12 other rates are off twentyfold, and their changes between like cases by 106%, which missed. The worst are its only two of transition metals: Ti(NMe2)4 with NH3 is ten million times too slow, for no known reason, and Fe(CO)4 with H2, which changes spin, 20,000 times too fast. Its 20 activation energies are off by 7 kJ/mol (42%), which missed. In that order CCSD(T), which lacks that Ti case, is off by 6%, 16%, elevenfold, eightfold and 21%. Four more cases have no calculated rate. Nearly all the rates are of silanes and germanes, and none is of Mo, W, Ru, Rh or Ir, nor of an exchange between centres, a silylation, an addition to an oxo or a transfer of O. The second reactant is a small molecule that stands for one site of a surface, and its other groups only cap the bonds that would go on into the solid. It's free in the gas, so it lacks the solid's stiffness, crowding and neighbouring sites, and a cap that bends round and binds can set a value or a trend. Each molecule is taken as a monomer, though some dimerise, as many of Al's do. No site's model was checked against a measurement on a surface. So a small difference between two sites may be chance."], "members": [{"member": "a carbosilane ring of two Si (a low-k SiOCH, as cyclo[CH2SiH2CH2SiH2]), at its Si–C: Si(OCH3)3(CH2CH2CH3) + cyclo[CH2SiH2CH2SiH2] → Si(OCH3)2(CH2CH2CH3)(CH2SiH2CH2SiH2OCH3)", "ωB97M-V": -87.2, "PW6B95-D3(BJ)": -78.1, "PBE0-D3(BJ)": -87.1, "r²SCAN-D4": -84.9}, {"member": "a chloride (silica, as SiCl(OSiH3)3), at its Si–Cl: Si(OCH3)3(CH2CH2CH3) + SiCl(OSiH3)3 → SiCl(OCH3)2(CH2CH2CH3) + Si(OCH3)(OSiH3)3", "note": "Its own record has doubts.", "ωB97M-V": -15.5, "PW6B95-D3(BJ)": -15.0, "PBE0-D3(BJ)": -16.9, "r²SCAN-D4": -16.8}, {"member": "a fluoride (silica, as SiF(OSiH3)3), at its Si–F: Si(OCH3)3(CH2CH2CH3) + SiF(OSiH3)3 → SiF(OCH3)2(CH2CH2CH3) + Si(OCH3)(OSiH3)3", "note": "Its own record has doubts.", "ωB97M-V": -9.3, "PW6B95-D3(BJ)": -7.4, "PBE0-D3(BJ)": -9.4, "r²SCAN-D4": -10.5}, {"member": "a geminal silanol (silica, as Si(OH)2(OSiH3)2), at its H–OSi(OH)(OSiH3)2: Si(OCH3)3(CH2CH2CH3) + Si(OH)2(OSiH3)2 → Si(OCH3)2(CH2CH2CH3)(OSi(OH)(OSiH3)2) + CH3OH", "ωB97M-V": -36.2, "PW6B95-D3(BJ)": -41.4, "PBE0-D3(BJ)": -36.6, "r²SCAN-D4": -33.4}, {"member": "a hydride (silica, as SiH(OSiH3)3), at its H–Si(OSiH3)3: Si(OCH3)3(CH2CH2CH3) + SiH(OSiH3)3 → Si(OCH3)2(CH2CH2CH3)(Si(OSiH3)3) + CH3OH", "ωB97M-V": 136.4, "PW6B95-D3(BJ)": 126.5, "PBE0-D3(BJ)": 115.6, "r²SCAN-D4": 131.8}, {"member": "a hydride (silica, as SiH(OSiH3)3), at its Si–H: Si(OCH3)3(CH2CH2CH3) + SiH(OSiH3)3 → SiH(OCH3)2(CH2CH2CH3) + Si(OCH3)(OSiH3)3", "ωB97M-V": 1.8, "PW6B95-D3(BJ)": 4.5, "PBE0-D3(BJ)": 0.5, "r²SCAN-D4": -0.7}, {"member": "a hydride on nitride (silicon nitride, as SiH(NH2)3), at its Si–H: Si(OCH3)3(CH2CH2CH3) + SiH(NH2)3 → SiH(OCH3)2(CH2CH2CH3) + Si(NH2)3(OCH3)", "note": "Its own record has doubts.", "ωB97M-V": 1.9, "PW6B95-D3(BJ)": 3.0, "PBE0-D3(BJ)": 1.0, "r²SCAN-D4": 1.2}, {"member": "a lone silanol (silica, as Si(OH)(OSiH3)3), at its H–OSi(OSiH3)3: Si(OCH3)3(CH2CH2CH3) + Si(OH)(OSiH3)3 → Si(OCH3)2(CH2CH2CH3)(OSi(OSiH3)3) + CH3OH", "ωB97M-V": -39.8, "PW6B95-D3(BJ)": -45.4, "PBE0-D3(BJ)": -39.6, "r²SCAN-D4": -36.2}, {"member": "a lone silanol (silica, as Si(OH)(OSiH3)3), at its Si–OH: Si(OCH3)3(CH2CH2CH3) + Si(OH)(OSiH3)3 → Si(OH)(OCH3)2(CH2CH2CH3) + Si(OCH3)(OSiH3)3", "note": "Its own record has doubts.", "ωB97M-V": -4.6, "PW6B95-D3(BJ)": -3.0, "PBE0-D3(BJ)": -5.3, "r²SCAN-D4": -5.6}, {"member": "a lone silanol, in its smallest model (silica, as SiH3OH), at its H–OSiH3: Si(OCH3)3(CH2CH2CH3) + SiH3OH → Si(OCH3)2(OSiH3)(CH2CH2CH3) + CH3OH", "ωB97M-V": -20.9, "PW6B95-D3(BJ)": -21.6, "PBE0-D3(BJ)": -22.4, "r²SCAN-D4": -21.2}, {"member": "a methyl (a low-k SiOCH, as Si(CH3)(OSiH3)3), at its Si–CH3: Si(OCH3)3(CH2CH2CH3) + Si(CH3)(OSiH3)3 → Si(CH3)(OCH3)2(CH2CH2CH3) + Si(OCH3)(OSiH3)3", "ωB97M-V": 6.1, "PW6B95-D3(BJ)": 9.4, "PBE0-D3(BJ)": 5.7, "r²SCAN-D4": 4.5}, {"member": "a pair of neighbouring silanols (silica, as HOSiH2OSiH2OH), at its H–OSiH2OSiH2OH: Si(OCH3)3(CH2CH2CH3) + HOSiH2OSiH2OH → Si(OCH3)2(CH2CH2CH3)(OSiH2OSiH2OH) + CH3OH", "ωB97M-V": -43.8, "PW6B95-D3(BJ)": -45.0, "PBE0-D3(BJ)": -47.2, "r²SCAN-D4": -44.8}, {"member": "a phenolic hydroxyl (an oxidised carbon mask, or a resist, as C6H5OH), at its H–OC6H5: Si(OCH3)3(CH2CH2CH3) + C6H5OH → Si(OCH3)2(OC6H5)(CH2CH2CH3) + CH3OH", "ωB97M-V": -2.6, "PW6B95-D3(BJ)": -3.2, "PBE0-D3(BJ)": -2.2, "r²SCAN-D4": -0.1}, {"member": "a silanol beside a fluoride (silica, as SiF(OH)(OSiH3)2), at its H–OSiF(OSiH3)2: Si(OCH3)3(CH2CH2CH3) + SiF(OH)(OSiH3)2 → Si(OCH3)2(CH2CH2CH3)(OSiF(OSiH3)2) + CH3OH", "ωB97M-V": -38.0, "PW6B95-D3(BJ)": -42.8, "PBE0-D3(BJ)": -38.6, "r²SCAN-D4": -35.4}, {"member": "a silanol beside a methyl (a low-k SiOCH, as Si(OH)(CH3)(OSiH3)2), at its H–OSi(CH3)(OSiH3)2: Si(OCH3)3(CH2CH2CH3) + Si(OH)(CH3)(OSiH3)2 → Si(CH3)(OSiH3)2(OSi(OCH3)2(CH2CH2CH3)) + CH3OH", "ωB97M-V": -40.5, "PW6B95-D3(BJ)": -45.5, "PBE0-D3(BJ)": -39.4, "r²SCAN-D4": -36.6}, {"member": "a silanol on nitride (silicon nitride, as Si(OH)(NH2)3), at its H–OSi(NH2)3: Si(OCH3)3(CH2CH2CH3) + Si(OH)(NH2)3 → Si(NH2)3(OSi(OCH3)2(CH2CH2CH3)) + CH3OH", "ωB97M-V": -27.1, "PW6B95-D3(BJ)": -29.2, "PBE0-D3(BJ)": -29.1, "r²SCAN-D4": -26.9}, {"member": "a silanone, which is an Si=O (silica, as Si(O)(OSiH3)2), at its Si–O: Si(OCH3)3(CH2CH2CH3) + Si(O)(OSiH3)2 → Si(OCH3)(OSiH3)2(OSi(OCH3)2(CH2CH2CH3))", "ωB97M-V": -339.1, "PW6B95-D3(BJ)": -336.4, "PBE0-D3(BJ)": -338.4, "r²SCAN-D4": -335.2}, {"member": "a silazane ring of two Si (silicon nitride, as cyclo[NHSiH2NHSiH2]), at its H–cyclo[NSiH2NHSiH2]: Si(OCH3)3(CH2CH2CH3) + cyclo[NHSiH2NHSiH2] → Si(OCH3)2(CH2CH2CH3)(cyclo[NSiH2NHSiH2]) + CH3OH", "note": "Its own record has doubts.", "ωB97M-V": 14.8, "PW6B95-D3(BJ)": 13.9, "PBE0-D3(BJ)": 8.8, "r²SCAN-D4": 16.4}, {"member": "a silazane ring of two Si (silicon nitride, as cyclo[NHSiH2NHSiH2]), at its Si–N: Si(OCH3)3(CH2CH2CH3) + cyclo[NHSiH2NHSiH2] → Si(OCH3)2(CH2CH2CH3)(NHSiH2NHSiH2OCH3)", "note": "Its own record has doubts.", "ωB97M-V": -116.2, "PW6B95-D3(BJ)": -108.5, "PBE0-D3(BJ)": -115.4, "r²SCAN-D4": -115.9}, {"member": "a siloxane ring of four Si (silica, as cyclo[OSiH2OSiH2OSiH2OSiH2]), at its Si–O: Si(OCH3)3(CH2CH2CH3) + cyclo[OSiH2OSiH2OSiH2OSiH2] → Si(OCH3)2(CH2CH2CH3)(OSiH2OSiH2OSiH2OSiH2OCH3)", "ωB97M-V": -39.7, "PW6B95-D3(BJ)": -43.1, "PBE0-D3(BJ)": -38.3, "r²SCAN-D4": -36.6}, {"member": "a siloxane ring of three Si (silica, as cyclo[OSiH2OSiH2OSiH2]), at its Si–O: Si(OCH3)3(CH2CH2CH3) + cyclo[OSiH2OSiH2OSiH2] → Si(OCH3)2(CH2CH2CH3)(OSiH2OSiH2OSiH2OCH3)", "note": "Its own record has doubts.", "ωB97M-V": -56.9, "PW6B95-D3(BJ)": -56.4, "PBE0-D3(BJ)": -55.4, "r²SCAN-D4": -56.1}, {"member": "a siloxane ring of two Si (silica, as cyclo[OSiH2OSiH2]), at its Si–O: Si(OCH3)3(CH2CH2CH3) + cyclo[OSiH2OSiH2] → Si(OCH3)2(CH2CH2CH3)(OSiH2OSiH2OCH3)", "note": "Its own record has doubts.", "ωB97M-V": -161.2, "PW6B95-D3(BJ)": -157.0, "PBE0-D3(BJ)": -159.5, "r²SCAN-D4": -162.4}, {"member": "an amino group (silicon nitride, as Si(NH2)4), at its H–NHSi(NH2)3: Si(OCH3)3(CH2CH2CH3) + Si(NH2)4 → Si(NH2)3(NHSi(OCH3)2(CH2CH2CH3)) + CH3OH", "ωB97M-V": 30.1, "PW6B95-D3(BJ)": 29.7, "PBE0-D3(BJ)": 25.1, "r²SCAN-D4": 32.0}, {"member": "an amino group (silicon nitride, as Si(NH2)4), at its Si–NH2: Si(OCH3)3(CH2CH2CH3) + Si(NH2)4 → Si(NH2)(OCH3)2(CH2CH2CH3) + Si(NH2)3(OCH3)", "note": "Its own record has doubts.", "ωB97M-V": 0.7, "PW6B95-D3(BJ)": 1.7, "PBE0-D3(BJ)": 0.3, "r²SCAN-D4": 0.7}, {"member": "an imide bridge (silicon nitride, as SiH3NHSiH3), at its H–N(SiH3)2: Si(OCH3)3(CH2CH2CH3) + SiH3NHSiH3 → Si(OCH3)2(N(SiH3)2)(CH2CH2CH3) + CH3OH", "ωB97M-V": 21.7, "PW6B95-D3(BJ)": 20.2, "PBE0-D3(BJ)": 17.3, "r²SCAN-D4": 24.7}, {"member": "an oxygen vacancy, which is an Si–Si bond (silica, as Si(OH)3(Si(OH)3)), at its Si–Si(OH)3: Si(OCH3)3(CH2CH2CH3) + Si(OH)3(Si(OH)3) → Si(OCH3)2(Si(OH)3)(CH2CH2CH3) + Si(OH)3(OCH3)", "ωB97M-V": -1.3, "PW6B95-D3(BJ)": -1.6, "PBE0-D3(BJ)": -2.2, "r²SCAN-D4": -1.2}, {"member": "boron's hydroxyl (silica, as B(OH)(OSiH3)2), at its H–OB(OSiH3)2: Si(OCH3)3(CH2CH2CH3) + B(OH)(OSiH3)2 → Si(OCH3)2(CH2CH2CH3)(OB(OSiH3)2) + CH3OH", "ωB97M-V": -9.2, "PW6B95-D3(BJ)": -10.2, "PBE0-D3(BJ)": -10.4, "r²SCAN-D4": -9.7}], "agreement": {"margin": 4.0, "all methods": {"on_each_member's_sign": {"agree": 21, "disagree": 0, "too_close_to_tell": 6}, "on_each_pair's_order": {"agree": 320, "disagree": 0, "too_close_to_tell": 31}}, "PW6B95-D3(BJ) against ωB97M-V": {"on_each_member's_sign": {"agree": 21, "disagree": 0, "too_close_to_tell": 6}, "on_each_pair's_order": {"agree": 326, "disagree": 0, "too_close_to_tell": 25}, "mean_difference": -0.233, "mean_absolute_difference_as_percent_of_the_mean_size": 6.1, "mean_absolute_difference_in_changes_between_members_as_percent_of_their_mean_size": 6.0}, "PBE0-D3(BJ) against ωB97M-V": {"on_each_member's_sign": {"agree": 22, "disagree": 0, "too_close_to_tell": 5}, "on_each_pair's_order": {"agree": 325, "disagree": 0, "too_close_to_tell": 26}, "mean_difference": -1.61, "mean_absolute_difference_as_percent_of_the_mean_size": 4.6, "mean_absolute_difference_in_changes_between_members_as_percent_of_their_mean_size": 4.7}, "r²SCAN-D4 against ωB97M-V": {"on_each_member's_sign": {"agree": 22, "disagree": 0, "too_close_to_tell": 5}, "on_each_pair's_order": {"agree": 324, "disagree": 0, "too_close_to_tell": 27}, "mean_difference": 0.619, "mean_absolute_difference_as_percent_of_the_mean_size": 3.7, "mean_absolute_difference_in_changes_between_members_as_percent_of_their_mean_size": 3.4}}}, {"quantity": "the enthalpy of the fastest path's highest saddle over the free reactants at 298 K, in kJ/mol", "methods_and_checks": ["Single points in def2-TZVPD in PySCF, on ωB97X-D3(BJ) structures (or in a few cases ωB97X-V's) that the learned potential OrbMol-v2 proposed, with harmonic thermal terms. Each is one reaction of free molecules in the gas, which was listed by rule, and the pair may react faster in another way. Against measurements on small molecules, ωB97M-V missed three of our five marks. Its reaction enthalpies are off by 7 kJ/mol on average (8%) in 27 cases with no transition metal, which passed, and by 20 (24%) in 14 with one, which missed. Its 16 rates of abstraction are off threefold on average, which passed. Its 12 other rates are off twentyfold, and their changes between like cases by 106%, which missed. The worst are its only two of transition metals: Ti(NMe2)4 with NH3 is ten million times too slow, for no known reason, and Fe(CO)4 with H2, which changes spin, 20,000 times too fast. Its 20 activation energies are off by 7 kJ/mol (42%), which missed. In that order CCSD(T), which lacks that Ti case, is off by 6%, 16%, elevenfold, eightfold and 21%. Four more cases have no calculated rate. Nearly all the rates are of silanes and germanes, and none is of Mo, W, Ru, Rh or Ir, nor of an exchange between centres, a silylation, an addition to an oxo or a transfer of O. The second reactant is a small molecule that stands for one site of a surface, and its other groups only cap the bonds that would go on into the solid. It's free in the gas, so it lacks the solid's stiffness, crowding and neighbouring sites, and a cap that bends round and binds can set a value or a trend. Each molecule is taken as a monomer, though some dimerise, as many of Al's do. No site's model was checked against a measurement on a surface. So a small difference between two sites may be chance."], "members": [{"member": "a carbosilane ring of two Si (a low-k SiOCH, as cyclo[CH2SiH2CH2SiH2]), at its Si–C: Si(OCH3)3(CH2CH2CH3) + cyclo[CH2SiH2CH2SiH2] → Si(OCH3)2(CH2CH2CH3)(CH2SiH2CH2SiH2OCH3)", "ωB97M-V": 140.8, "PW6B95-D3(BJ)": 135.6, "PBE0-D3(BJ)": 142.4, "r²SCAN-D4": 143.1}, {"member": "a fluoride (silica, as SiF(OSiH3)3), at its Si–F: Si(OCH3)3(CH2CH2CH3) + SiF(OSiH3)3 → SiF(OCH3)2(CH2CH2CH3) + Si(OCH3)(OSiH3)3", "note": "Its own record has doubts.", "ωB97M-V": 50.4, "PW6B95-D3(BJ)": 51.9, "PBE0-D3(BJ)": 62.2, "r²SCAN-D4": 55.6}, {"member": "a geminal silanol (silica, as Si(OH)2(OSiH3)2), at its H–OSi(OH)(OSiH3)2: Si(OCH3)3(CH2CH2CH3) + Si(OH)2(OSiH3)2 → Si(OCH3)2(CH2CH2CH3)(OSi(OH)(OSiH3)2) + CH3OH", "ωB97M-V": 52.1, "PW6B95-D3(BJ)": 48.4, "PBE0-D3(BJ)": 52.1, "r²SCAN-D4": 48.9}, {"member": "a hydride (silica, as SiH(OSiH3)3), at its H–Si(OSiH3)3: Si(OCH3)3(CH2CH2CH3) + SiH(OSiH3)3 → Si(OCH3)2(CH2CH2CH3)(Si(OSiH3)3) + CH3OH", "ωB97M-V": 242.8, "PW6B95-D3(BJ)": 235.3, "PBE0-D3(BJ)": 224.7, "r²SCAN-D4": 232.2}, {"member": "a hydride (silica, as SiH(OSiH3)3), at its Si–H: Si(OCH3)3(CH2CH2CH3) + SiH(OSiH3)3 → SiH(OCH3)2(CH2CH2CH3) + Si(OCH3)(OSiH3)3", "ωB97M-V": 74.3, "PW6B95-D3(BJ)": 69.4, "PBE0-D3(BJ)": 68.3, "r²SCAN-D4": 69.6}, {"member": "a lone silanol (silica, as Si(OH)(OSiH3)3), at its H–OSi(OSiH3)3: Si(OCH3)3(CH2CH2CH3) + Si(OH)(OSiH3)3 → Si(OCH3)2(CH2CH2CH3)(OSi(OSiH3)3) + CH3OH", "ωB97M-V": 48.9, "PW6B95-D3(BJ)": 45.7, "PBE0-D3(BJ)": 48.5, "r²SCAN-D4": 46.7}, {"member": "a lone silanol (silica, as Si(OH)(OSiH3)3), at its Si–OH: Si(OCH3)3(CH2CH2CH3) + Si(OH)(OSiH3)3 → Si(OH)(OCH3)2(CH2CH2CH3) + Si(OCH3)(OSiH3)3", "note": "Its own record has doubts.", "ωB97M-V": 49.1, "PW6B95-D3(BJ)": 42.7, "PBE0-D3(BJ)": 54.7, "r²SCAN-D4": 53.9}, {"member": "a lone silanol, in its smallest model (silica, as SiH3OH), at its H–OSiH3: Si(OCH3)3(CH2CH2CH3) + SiH3OH → Si(OCH3)2(OSiH3)(CH2CH2CH3) + CH3OH", "ωB97M-V": 71.4, "PW6B95-D3(BJ)": 72.5, "PBE0-D3(BJ)": 68.5, "r²SCAN-D4": 64.0}, {"member": "a methyl (a low-k SiOCH, as Si(CH3)(OSiH3)3), at its Si–CH3: Si(OCH3)3(CH2CH2CH3) + Si(CH3)(OSiH3)3 → Si(CH3)(OCH3)2(CH2CH2CH3) + Si(OCH3)(OSiH3)3", "ωB97M-V": 196.5, "PW6B95-D3(BJ)": 190.9, "PBE0-D3(BJ)": 198.3, "r²SCAN-D4": 198.4}, {"member": "a pair of neighbouring silanols (silica, as HOSiH2OSiH2OH), at its H–OSiH2OSiH2OH, by way of its other OH: Si(OCH3)3(CH2CH2CH3) + HOSiH2OSiH2OH → Si(OCH3)2(CH2CH2CH3)(OSiH2OSiH2OH) + CH3OH", "note": "Only paths on which the neighbouring OH passes the proton on were sought here, and the direct one may be lower.", "ωB97M-V": 69.0, "PW6B95-D3(BJ)": 71.2, "PBE0-D3(BJ)": 60.4, "r²SCAN-D4": 53.7}, {"member": "a pair of neighbouring silanols (silica, as HOSiH2OSiH2OH), at its H–OSiH2OSiH2OH: Si(OCH3)3(CH2CH2CH3) + HOSiH2OSiH2OH → Si(OCH3)2(CH2CH2CH3)(OSiH2OSiH2OH) + CH3OH", "note": "The proton passes straight from the first OH. ", "ωB97M-V": 51.9, "PW6B95-D3(BJ)": 54.8, "PBE0-D3(BJ)": 47.2, "r²SCAN-D4": 43.3}, {"member": "a phenolic hydroxyl (an oxidised carbon mask, or a resist, as C6H5OH), at its H–OC6H5: Si(OCH3)3(CH2CH2CH3) + C6H5OH → Si(OCH3)2(OC6H5)(CH2CH2CH3) + CH3OH", "ωB97M-V": 83.2, "PW6B95-D3(BJ)": 86.1, "PBE0-D3(BJ)": 81.8, "r²SCAN-D4": 79.5}, {"member": "a silanol beside a fluoride (silica, as SiF(OH)(OSiH3)2), at its H–OSiF(OSiH3)2: Si(OCH3)3(CH2CH2CH3) + SiF(OH)(OSiH3)2 → Si(OCH3)2(CH2CH2CH3)(OSiF(OSiH3)2) + CH3OH", "ωB97M-V": 48.6, "PW6B95-D3(BJ)": 45.1, "PBE0-D3(BJ)": 48.7, "r²SCAN-D4": 45.3}, {"member": "a silanol beside a methyl (a low-k SiOCH, as Si(OH)(CH3)(OSiH3)2), at its H–OSi(CH3)(OSiH3)2: Si(OCH3)3(CH2CH2CH3) + Si(OH)(CH3)(OSiH3)2 → Si(CH3)(OSiH3)2(OSi(OCH3)2(CH2CH2CH3)) + CH3OH", "ωB97M-V": 48.1, "PW6B95-D3(BJ)": 45.2, "PBE0-D3(BJ)": 48.1, "r²SCAN-D4": 45.8}, {"member": "a silanol on nitride (silicon nitride, as Si(OH)(NH2)3), at its H–OSi(NH2)3: Si(OCH3)3(CH2CH2CH3) + Si(OH)(NH2)3 → Si(NH2)3(OSi(OCH3)2(CH2CH2CH3)) + CH3OH", "ωB97M-V": 68.4, "PW6B95-D3(BJ)": 70.5, "PBE0-D3(BJ)": 66.0, "r²SCAN-D4": 62.0}, {"member": "a silanone, which is an Si=O (silica, as Si(O)(OSiH3)2), at its Si–O: Si(OCH3)3(CH2CH2CH3) + Si(O)(OSiH3)2 → Si(OCH3)(OSiH3)2(OSi(OCH3)2(CH2CH2CH3))", "note": "Its path has no saddle, so no barrier was found beyond the reaction's own enthalpy."}, {"member": "a silazane ring of two Si (silicon nitride, as cyclo[NHSiH2NHSiH2]), at its H–cyclo[NSiH2NHSiH2]: Si(OCH3)3(CH2CH2CH3) + cyclo[NHSiH2NHSiH2] → Si(OCH3)2(CH2CH2CH3)(cyclo[NSiH2NHSiH2]) + CH3OH", "note": "Its own record has doubts.", "ωB97M-V": 113.7, "PW6B95-D3(BJ)": 111.0, "PBE0-D3(BJ)": 104.6, "r²SCAN-D4": 106.9}, {"member": "a silazane ring of two Si (silicon nitride, as cyclo[NHSiH2NHSiH2]), at its Si–N: Si(OCH3)3(CH2CH2CH3) + cyclo[NHSiH2NHSiH2] → Si(OCH3)2(CH2CH2CH3)(NHSiH2NHSiH2OCH3)", "note": "Its own record has doubts.", "ωB97M-V": 18.2, "PW6B95-D3(BJ)": 15.2, "PBE0-D3(BJ)": 17.4, "r²SCAN-D4": 20.3}, {"member": "a siloxane ring of four Si (silica, as cyclo[OSiH2OSiH2OSiH2OSiH2]), at its Si–O: Si(OCH3)3(CH2CH2CH3) + cyclo[OSiH2OSiH2OSiH2OSiH2] → Si(OCH3)2(CH2CH2CH3)(OSiH2OSiH2OSiH2OSiH2OCH3)", "ωB97M-V": 71.6, "PW6B95-D3(BJ)": 66.4, "PBE0-D3(BJ)": 74.3, "r²SCAN-D4": 77.1}, {"member": "a siloxane ring of three Si (silica, as cyclo[OSiH2OSiH2OSiH2]), at its Si–O: Si(OCH3)3(CH2CH2CH3) + cyclo[OSiH2OSiH2OSiH2] → Si(OCH3)2(CH2CH2CH3)(OSiH2OSiH2OSiH2OCH3)", "note": "The highest saddle is also held by another of the model's groups (O–Si 2.01 Å, order 0.42). Unless that is a neighbouring group of the site itself, a surface may not offer it, so the saddle may lie too low. Its own record has other doubts.", "ωB97M-V": 34.9, "PW6B95-D3(BJ)": 28.3, "PBE0-D3(BJ)": 32.8, "r²SCAN-D4": 38.5}, {"member": "a siloxane ring of two Si (silica, as cyclo[OSiH2OSiH2]), at its Si–O: Si(OCH3)3(CH2CH2CH3) + cyclo[OSiH2OSiH2] → Si(OCH3)2(CH2CH2CH3)(OSiH2OSiH2OCH3)", "note": "Its own record has doubts.", "ωB97M-V": -8.1, "PW6B95-D3(BJ)": -12.0, "PBE0-D3(BJ)": -7.1, "r²SCAN-D4": -6.2}, {"member": "an amino group (silicon nitride, as Si(NH2)4), at its H–NHSi(NH2)3: Si(OCH3)3(CH2CH2CH3) + Si(NH2)4 → Si(NH2)3(NHSi(OCH3)2(CH2CH2CH3)) + CH3OH", "ωB97M-V": 105.0, "PW6B95-D3(BJ)": 103.6, "PBE0-D3(BJ)": 96.3, "r²SCAN-D4": 97.1}, {"member": "an amino group (silicon nitride, as Si(NH2)4), at its Si–NH2: Si(OCH3)3(CH2CH2CH3) + Si(NH2)4 → Si(NH2)(OCH3)2(CH2CH2CH3) + Si(NH2)3(OCH3)", "note": "Its own record has doubts.", "ωB97M-V": 67.6, "PW6B95-D3(BJ)": 66.7, "PBE0-D3(BJ)": 67.8, "r²SCAN-D4": 69.1}, {"member": "an imide bridge (silicon nitride, as SiH3NHSiH3), at its H–N(SiH3)2: Si(OCH3)3(CH2CH2CH3) + SiH3NHSiH3 → Si(OCH3)2(N(SiH3)2)(CH2CH2CH3) + CH3OH", "ωB97M-V": 124.0, "PW6B95-D3(BJ)": 121.1, "PBE0-D3(BJ)": 116.1, "r²SCAN-D4": 119.0}, {"member": "an oxygen vacancy, which is an Si–Si bond (silica, as Si(OH)3(Si(OH)3)), at its Si–Si(OH)3: Si(OCH3)3(CH2CH2CH3) + Si(OH)3(Si(OH)3) → Si(OCH3)2(Si(OH)3)(CH2CH2CH3) + Si(OH)3(OCH3)", "ωB97M-V": 112.4, "PW6B95-D3(BJ)": 109.0, "PBE0-D3(BJ)": 116.8, "r²SCAN-D4": 113.8}, {"member": "boron's hydroxyl (silica, as B(OH)(OSiH3)2), at its H–OB(OSiH3)2: Si(OCH3)3(CH2CH2CH3) + B(OH)(OSiH3)2 → Si(OCH3)2(CH2CH2CH3)(OB(OSiH3)2) + CH3OH", "ωB97M-V": 79.0, "PW6B95-D3(BJ)": 82.2, "PBE0-D3(BJ)": 78.9, "r²SCAN-D4": 74.3}], "agreement": {"margin": 4.0, "all methods": {"on_each_member's_sign": {"agree": 25, "disagree": 0}, "on_each_pair's_order": {"agree": 256, "disagree": 8, "too_close_to_tell": 36}}, "PW6B95-D3(BJ) against ωB97M-V": {"on_each_member's_sign": {"agree": 25, "disagree": 0}, "on_each_pair's_order": {"agree": 262, "disagree": 0, "too_close_to_tell": 38}, "mean_difference": -2.28, "mean_absolute_difference_as_percent_of_the_mean_size": 4.4, "mean_absolute_difference_in_changes_between_members_as_percent_of_their_mean_size": 6.8}, "PBE0-D3(BJ) against ωB97M-V": {"on_each_member's_sign": {"agree": 25, "disagree": 0}, "on_each_pair's_order": {"agree": 260, "disagree": 0, "too_close_to_tell": 40}, "mean_difference": -1.76, "mean_absolute_difference_as_percent_of_the_mean_size": 5.0, "mean_absolute_difference_in_changes_between_members_as_percent_of_their_mean_size": 11.4}, "r²SCAN-D4 against ωB97M-V": {"on_each_member's_sign": {"agree": 25, "disagree": 0}, "on_each_pair's_order": {"agree": 261, "disagree": 0, "too_close_to_tell": 39}, "mean_difference": -2.48, "mean_absolute_difference_as_percent_of_the_mean_size": 6.0, "mean_absolute_difference_in_changes_between_members_as_percent_of_their_mean_size": 11.1}}}]}